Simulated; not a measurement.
{"reaction": "Ti(N(CH3)2)4 + SiH2Cl2 → Ti(N(CH3)2)3Cl + SiH2ClN(CH3)2", "what": "Exchange of ligands in the gas: N(CH3)2 on Ti changes places with Cl on the Si of SiH2Cl2.", "about": "One reaction of two uncharged molecules in the gas. The first is a precursor for atomic layer or chemical vapour deposition, a fragment of one or the product of its earlier exchanges, and the other a co-reactant, etchant, by-product or radical that it may meet. Such reactions run where doses overlap, and are only analogues of those on a surface. The reaction was listed by rule, so the same pair may react faster in another way, and its molecules may never have been made. Each is taken as a monomer, though some, such as BH3 and many of Al's, dimerise. Formulas show which atoms are joined, and no multiple bonds.", "method": {"program": "PySCF 2.15.1, in Gaussian basis sets with density fitting. Elements beyond Kr have scalar-relativistic core potentials, and lighter ones no relativity.", "search": "The learned potential OrbMol-v2 searched each molecule's shapes, conformers and spins. It sought the path from random guesses with the bonds half made, and by drawing the free molecules together, and followed each saddle down on both sides. Isomers of one complex are taken to interconvert freely.", "structures": "The lowest few forms of each molecule and the lowest path's saddles were relaxed in ωB97X-D3(BJ), in def2-TZVP with def2-SVP on C and H. So were that path's intermediates, and the reactants' complex and the deepest one where the potential binds them by over 34 kJ/mol, in one whole spin. That functional also gave the harmonic vibrations (by finite differences), the dipoles, the Mayer bond orders and the Hirshfeld charges, whose free atoms are spherical, spin-restricted Hartree–Fock ones.", "energies": "Single points on those structures in def2-TZVPD, with no counterpoise correction. ωB97M-V is the main method, and each molecule has the spin that is lowest in it. Open shells are unrestricted, and so is a singlet saddle, pair's complex or molecule with a partly filled d shell, where ωB97X-D3(BJ) finds that lower. Those states were tested for stability only in that functional, from which the others start. The d⁰ molecules of Cr, Ru and Os were tested too, unless a doubt says otherwise, but are taken as open shells only where all four functionals prefer that by 8 kJ/mol or more, since exact exchange favours it. Other singlet molecules are restricted and untested. r²SCAN has no exact exchange, and usually puts barriers too low. Spin–orbit coupling is left out, but for the levels of free O, OH and halogen atoms, which are from separate first-order PBE0 runs in our DFT code.", "thermal_terms": "Ideal gases at 1 bar, of rigid rotors with unscaled harmonic vibrations, each in one conformer. The entropy of modes under about 100 cm⁻¹ is damped by Grimme's formula. All the methods share these terms.", "rates": "Transition-state theory from the free reactants over each saddle, with Eckart's tunnelling. That is in series with their meeting, as hard spheres 5 Å across, and with the products' parting, by detailed balance with such a meeting (or for a single product, with its falling apart at kT/h). They're forward rates, in the limit of high pressure, with any complex in a steady state. An error of 10 kJ/mol changes one eightfold at 300 °C. The shared entropies' error can be tenfold too, and isn't in the spread."}, "known_errors": ["Against measurements on small molecules, ωB97M-V missed three of our five marks. Its reaction enthalpies are off by 7 kJ/mol on average (8%) in 27 cases with no transition metal, which passed, and by 20 (24%) in 14 with one, which missed. Its 16 rates of abstraction are off threefold on average, which passed. Its 12 other rates are off twentyfold, and their changes between like cases by 106%, which missed. The worst are its only two of transition metals: Ti(NMe2)4 with NH3 is ten million times too slow, for no known reason, and Fe(CO)4 with H2, which changes spin, 20,000 times too fast. Its 20 activation energies are off by 7 kJ/mol (42%), which missed. In that order CCSD(T), which lacks that Ti case, is off by 6%, 16%, elevenfold, eightfold and 21%. Four more cases have no calculated rate. Nearly all the rates are of silanes and germanes, and none is of Mo, W, Ru, Rh or Ir, nor of an exchange between centres, a silylation, an addition to an oxo or a transfer of O.", "In 47 random cases with a rate, most of them small, a separate search from other random starts gave one over ten times higher in 1 (2%), by 300,000 times, and over ten times lower in 2.", "DFT refines only the potential's lowest saddle for a stage, unless that fails. "], "molecules": {"Ti(N(CH3)2)4": {"spin": "singlet", "reacting_bonds": ["Ti–N 1.90 Å, order 0.96"], "dipole_D": 0.0, "symmetry_number": 2}, "SiH2Cl2": {"spin": "singlet", "reacting_bonds": ["Si–Cl 2.04 Å, order 1.18"], "charges_e": ["Si +0.35"], "dipole_D": 1.23, "symmetry_number": 2}, "Ti(N(CH3)2)3Cl": {"spin": "singlet", "reacting_bonds": ["Ti–Cl 2.28 Å, order 0.99"], "dipole_D": 3.66, "symmetry_number": 3}, "SiH2ClN(CH3)2": {"spin": "singlet", "reacting_bonds": ["Si–N 1.70 Å, order 1.21"], "charges_e": ["Si +0.36"], "dipole_D": 2.21, "symmetry_number": 1}}, "reaction_enthalpy_at_298_K_kJ_mol": {"ωB97M-V": -87.4, "PW6B95-D3(BJ)": -88.6, "PBE0-D3(BJ)": -86.3, "r²SCAN-D4": -88.2, "range": "2.3 kJ/mol, 3% of their mean size", "signs": "agree"}, "of_which_zero_point_kJ_mol": 5.8, "reaction_entropy_at_298_K_J_mol_K": 2.0, "ωB97M-V_reaction_free_energy_at_1_bar_kJ_mol": {"100 °C": -88.4, "200 °C": -88.9, "300 °C": -89.5, "400 °C": -90.0}, "paths": [{"whole_spin": "singlet", "tries": 269, "path": "The lowest found. A lower one may exist.", "stages": [{"saddle_between": "the reactants' complex and the products' complex, by descents on the potential, whose saddle is like this one", "imaginary_mode_cm-1": "44i", "enthalpy_over_the_free_reactants_at_298_K_kJ_mol": {"ωB97M-V": -4.7, "PW6B95-D3(BJ)": -10.8, "PBE0-D3(BJ)": -3.8, "r²SCAN-D4": 3.4, "range": "14.2 kJ/mol, of values near zero", "signs": "differ"}, "of_which_zero_point_kJ_mol": 17.6, "entropy_at_298_K_J_mol_K": -225.2, "parting": ["Ti–N 2.19 Å, order 0.42", "Si–Cl 2.26 Å, order 0.81"], "forming": ["Ti–Cl 3.62 Å, order 0.10", "Si–N 1.86 Å, order 0.75"], "charge_on_the_first_reactants_atoms_e": 0.4, "structure_Å": "Ti 0.00 0.00 0.00; C 2.89 -0.43 0.68; H 2.93 0.65 0.54; H 3.17 -0.67 1.72; H 3.64 -0.89 0.01; N 1.56 -0.94 0.38; C 1.50 -2.39 0.44; H 2.17 -2.83 -0.32; H 1.78 -2.76 1.44; H 0.47 -2.75 0.25; C -2.31 1.59 1.16; H -3.14 1.75 1.87; H -1.59 2.40 1.29; H -2.72 1.63 0.14; N -1.68 0.26 1.39; C -2.73 -0.76 1.12; H -2.30 -1.76 1.05; H -3.48 -0.76 1.94; H -3.25 -0.51 0.18; C -0.16 -1.75 -2.45; H -0.90 -2.57 -2.56; H 0.07 -1.37 -3.46; H 0.76 -2.17 -2.03; N -0.67 -0.69 -1.60; C -1.84 -0.05 -2.18; H -1.63 0.33 -3.20; H -2.16 0.81 -1.57; H -2.69 -0.75 -2.25; C 1.06 2.49 0.75; H 1.10 1.87 1.66; H 2.09 2.82 0.53; H 0.46 3.38 1.00; N 0.49 1.75 -0.37; C 0.41 2.53 -1.58; H -0.27 3.40 -1.45; H 0.03 1.92 -2.41; H 1.40 2.92 -1.87; Cl -0.93 2.17 3.77; Si -0.93 0.06 3.07; H 0.54 0.16 2.95; H -1.96 -0.25 4.08; Cl -0.63 -2.17 2.82"}], "lowest_complexes_found": [{"what": "an intermediate with both the old and the new bonds, off the path that was found", "enthalpy_over_the_free_reactants_at_298_K_kJ_mol": {"ωB97M-V": -26.8, "PW6B95-D3(BJ)": -32.5, "PBE0-D3(BJ)": -27.7, "r²SCAN-D4": -22.0, "range": "10.5 kJ/mol, 39% of their mean size", "signs": "agree"}, "entropy_at_298_K_J_mol_K": -202.3, "parting": ["Ti–N 2.11 Å, order 0.52", "Si–Cl 2.14 Å, order 0.87"], "forming": ["Ti–Cl 2.73 Å, order 0.36", "Si–N 1.97 Å, order 0.61"], "charge_on_the_first_reactants_atoms_e": 0.21}]}], "rates": {"°C": [100, 200, 300, 400], "log10_rate_constant_cm3_per_molecule_and_s": {"ωB97M-V": [-17.4, -17.3, -17.2, -17.0], "PW6B95-D3(BJ)": [-16.6, -16.6, -16.6, -16.6], "PBE0-D3(BJ)": [-17.6, -17.4, -17.3, -17.1], "r²SCAN-D4": [-18.6, -18.2, -17.9, -17.7], "range": [2.0, 1.6, 1.3, 1.1]}, "ωB97M-V_log10_chance_per_collision": [-7.9, -7.8, -7.7, -7.6], "ωB97M-V_limited_at_300_°C_by": "a saddle", "ωB97M-V_tunnelling_factor_at_the_highest_saddle": [1.0, 1.0, 1.0, 1.0]}, "doubts": ["Some of these results are doubtful; see the notes after them."], "notes_on_the_results": {"doubts": ["Its highest saddle lies below the free reactants in electronic energy, where transition-state theory overstates the rate. No barrier was sought on the way into the complex before it."]}, "run_times": ["search over shapes, conformers and spins, with the learned potential OrbMol-v2, 2 runs (29 to 37 atoms): 112 to 115 s each on 16 vCPUs (AMD EPYC, Intel Xeon).", "ωB97X-D3(BJ) relaxations and vibrations, and single points in four functionals, in PySCF, 2 runs (29 to 37 atoms): 2,543 to 5,897 s each on 16 vCPUs (AMD EPYC, Intel Xeon).", "search over shapes, conformers and spins, with the learned potential OrbMol-v2, 2 runs (5 to 13 atoms): 13 to 32 s each on 4 vCPUs (AMD EPYC, Intel Xeon).", "ωB97X-D3(BJ) relaxations and vibrations, and single points in four functionals, in PySCF (5 atoms): 66 s on 4 vCPUs (AMD EPYC).", "ωB97X-D3(BJ) relaxations and vibrations, and single points in four functionals, in PySCF (13 atoms): 227 s on 8 vCPUs (Intel Xeon).", "search for a reaction's path, with the learned potential OrbMol-v2, 2 runs (42 atoms): 2,068 to 5,463 s each on 16 vCPUs (AMD EPYC, Intel Xeon).", "ωB97X-D3(BJ) saddle search and vibrations, and single points in four functionals, in PySCF (42 atoms): 8,982 s on 32 vCPUs (AMD EPYC).", "ωB97X-D3(BJ) relaxation of a complex, its vibrations, and single points in four functionals, in PySCF (42 atoms): 10,131 s on 32 vCPUs (Intel Xeon)."]}